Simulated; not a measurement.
{"formula": "Ba2WMoO8", "space_group": "I-4", "property": "lattice thermal conductivity", "of": {"temperature_K": 300}, "method": {"name": "the phonons' Boltzmann equation with three-phonon, four-phonon and isotope scattering, and wave-like tunnelling between branches, on forces from r²SCAN", "program": "The DFT code, phono3py 4.13 and FourPhonon 1.3, with our own scripts for the force constants", "known_error": "In our test of r²SCAN near 300 K on 44 crystals that are bonded in three dimensions, it lay typically 13% above single crystals' measured values and 50% above polycrystals', and one in ten was off by a factor of 2."}, "notes": ["W and Mo are ordered here on sites with like surroundings, over which a real sample may mix them at random. The conductivity is the ordered model's. Scattering by disorder is left out, so the disordered alloy's may be several times lower, above all where it mixes unlike masses.", "The conductivity is a mean over directions, for the perfect lattice as it is at 0 K, whether or not that survives to this temperature.", "The force constants were fitted to the forces in 118 randomly displaced supercells, with Born charges found by perturbation theory with r²SCAN.", "The strongest bonds set the cubic forces' share, which says little of a loosely held atom.", "The carriers' medians are weighted by the heat that each mode carries, and that of the free path needn't be the product of the other two. These medians follow whichever modes still carry the heat, so more scattering can raise them.", "Branches are counted from the lowest at each wavevector.", "The phonons' mesh has 810 wavevectors, and a listed mode's share of the heat is that of all its equivalent wavevectors together. The modes nearest Γ also stand for the longer waves that the mesh misses, so their shares, and those of the lowest frequencies, depend on the mesh.", "Tunnelling between branches is in the conductivity, and is left out of the shares of the heat and of the medians.", "An element's sites are numbered in the order in which the structure lists them.", "Wavevectors q are in the reciprocal axes of the conventional cell.", "The values leave out spin–orbit coupling.", "The remaining notes are on the crystal's structure and ground state.", "In a wide-gap oxide of Ti, V, Nb, Ta, Mo or W, the gap in r²SCAN is typically 0 to 15% below the measured edge of absorption, by our tests."], "structure": {"cell": {"a": 5.63, "c": 12.722}, "sites": [["Ba", "2a", 0, 0, 0], ["Ba", "2c", 0, 0.5, 0.25], ["W", "2b", 0, 0, 0.5], ["Mo", "2d", 0, 0.5, 0.75], ["O", "8g", 0.1229, 0.2697, 0.8279], ["O", "8g", 0.1229, 0.7676, 0.4218]], "relaxed_in": "r²SCAN", "starting_structure": "a guess, made by putting other elements into another crystal's structure, and relaxing or resizing it with learned potentials"}, "values": {"conductivity_W_per_m_K": 2.2, "conductivity_by_axis_W_per_m_K": {"a": 2.3, "b": 2.3, "c": 2.0}, "isotopically_pure_conductivity_W_per_m_K": 2.2, "conductivity_in_100_nm_grains_W_per_m_K": 1.7, "conductivity_by_axis_within_one_100_nm_grain_W_per_m_K": {"a": 1.8, "b": 1.8, "c": 1.6}, "frequency_below_which_heat_is_carried_in_100_nm_grains_cm-1": {"50%": 50, "90%": 188}, "percent_of_heat_by_the_lowest_three_branches_in_100_nm_grains": 69, "lattice_thermal_diffusivity_mm2_per_s": 1.2, "isochoric_heat_capacity_MJ_per_m3_K": 1.91, "heat_carriers": {"median_free_path_nm": 20, "median_speed_km_per_s": 2.0, "median_lifetime_ps": 8.3, "percent_of_heat_capacity_that_carries_half_the_heat": 1.1}, "frequency_below_which_heat_is_carried_cm-1": {"50%": 44, "90%": 146}, "percent_of_heat_by_frequency_cm-1": {"0 to 50": 60, "50 to 100": 25, "100 to 150": 5, "150 to 200": 3, "200 to 250": 0, "250 to 300": 1, "300 to 350": 2, "over 350": 4}, "percent_of_heat_by_branch": {"1": 27, "2": 24, "3": 26, "4": 3, "5": 2, "6": 2, "7 to 36": 17}, "modes_that_carry_the_most_heat": [{"branch": 3, "at": "q = (1/9, 0, 0)", "equivalent_wavevectors": 4, "frequency_cm-1": 28, "speed_km_per_s": 4.2, "lifetime_ps": 26, "percent_of_heat": 4.8}, {"branch": 3, "at": "q = (1/9, 0, 1/5)", "equivalent_wavevectors": 8, "frequency_cm-1": 35, "speed_km_per_s": 4.0, "lifetime_ps": 15, "percent_of_heat": 3.9}, {"branch": 3, "at": "q = (0, 0, 1/5)", "equivalent_wavevectors": 2, "frequency_cm-1": 20, "speed_km_per_s": 3.8, "lifetime_ps": 53, "percent_of_heat": 2.8}, {"branch": 1, "at": "q = (1/9, 1/9, 0)", "equivalent_wavevectors": 4, "frequency_cm-1": 17, "speed_km_per_s": 2.5, "lifetime_ps": 51, "percent_of_heat": 2.6}, {"branch": 2, "at": "q = (1/9, 0, 0)", "equivalent_wavevectors": 4, "frequency_cm-1": 16, "speed_km_per_s": 3.0, "lifetime_ps": 27, "percent_of_heat": 2.4}, {"branch": 1, "at": "q = (1/9, 0, 1/5)", "equivalent_wavevectors": 8, "frequency_cm-1": 17, "speed_km_per_s": 1.9, "lifetime_ps": 37, "percent_of_heat": 2.2}, {"branch": 3, "at": "q = (1/9, 1/9, 1/5)", "equivalent_wavevectors": 8, "frequency_cm-1": 45, "speed_km_per_s": 3.8, "lifetime_ps": 10, "percent_of_heat": 2.2}, {"branch": 2, "at": "q = (1/9, 0, 1/5)", "equivalent_wavevectors": 8, "frequency_cm-1": 20, "speed_km_per_s": 2.5, "lifetime_ps": 20, "percent_of_heat": 2.1}], "heat_capacity_weighted_anharmonic_linewidth_percent_of_frequency": 2.4, "cubic_forces_at_classical_thermal_displacements_percent_of_harmonic": 14, "four_phonon_percent_of_heat_carrying_phonons_scattering": 10, "tunnelling_percent_of_conductivity": 10}, "ground_state": {"method": "r²SCAN", "program": "dft", "energy_above_hull_meV_per_atom": 0, "magnetic_order": "none"}, "notes_on_the_results": {"notes": ["The conductivity would be 15% higher without four-phonon scattering, and unchanged in the relaxation-time approximation.", "Our own correction for the longest sound waves, which phono3py's mesh samples poorly, gives 11% of the conductivity.", "The grains' walls are taken to scatter every phonon. The conductivity in grains includes 0.23 W/(m K) of tunnelling, which was calculated again with the walls' scattering added to the modes' widths. The values by axis within one grain include tunnelling.", "Tunnelling isn't calculated again for the mean values without four-phonon scattering and with one isotope of each element, but is held at 0.22 W/(m K).", "By the fitted force constants, the lowest optical mode at Γ is 68 cm⁻¹, moving the atoms mostly along c, with 37% of its kinetic energy on W, 26% on Mo, 19% on Ba (16% on Ba1) and 18% on O (11% on O1); and the lowest mode of the waves that double the cell, at the zone-boundary point q = (0, 0, 1), is 45 cm⁻¹, moving the atoms mostly perpendicular to c, with 34% of its kinetic energy on Ba (19% on Ba1 and 15% on Ba2), 31% on W, 24% on O (14% on O2 and 11% on O1) and 11% on Mo. A mode can be low because its atoms are heavy, so these shares needn't show which atom is held most loosely.", "A separate calculation of its harmonic spectrum, by frozen waves, found no imaginary mode at its own wavevectors."]}, "run_times": {"this_property": ["Drawing of randomly displaced supercells: 2 s on 4 vCPUs (Intel Xeon).", "r²SCAN single point, 56 runs: from 6 s (48 atoms, 2×2×2 k-mesh) to 21 s (60 atoms, 9 k-points) on 16 vCPUs (AMD EPYC), summing to 10 min.", "r²SCAN single point, 66 runs: from 11 s (36 atoms, 4 k-points) to 30 s (60 atoms, 4 k-points) on 4 vCPUs (AMD EPYC), summing to 24 min.", "r²SCAN DFPT permittivity and Born charges with their ground state (12 atoms, 4×4×4 k-mesh, further k-points of its own for the field's response): 11 s on 16 vCPUs (AMD EPYC).", "phono3py and FourPhonon, phonon Boltzmann transport with three-phonon scattering and randomly sampled four-phonon processes, after a fit of force constants to given forces (12 atoms, 810 three-phonon q-points): 4.0 min on 16 vCPUs (AMD EPYC).", "Together these used 5.4 vCPU-hours."]}}